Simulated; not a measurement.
{"formula": "RbAs4F13", "space_group": "I-4", "property": "effective masses", "method": {"name": "r²SCAN without spin–orbit coupling or phonons, as the bare bands' conductivity masses, averaged over each edge's carriers at 300 K", "program": "The DFT code and BoltzTraP2 26.3.1", "known_error": "We have no test on bands as narrow as its holes', whose masses depend strongly on the functional, and whose real carriers often hop as small polarons, while in our tests the electrons' masses of 12 semiconductors were 8% off HSE06's."}, "notes": ["A carrier's mass is the harmonic mean over directions.", "The distance to the next band is the least at one k-point, among the states within 0.1 eV of the edge.", "Coordinates of k are in the reciprocal axes of the conventional cell.", "The remaining notes are on the crystal's structure and ground state.", "The gap of a halide in r²SCAN is typically 25 to 35% too narrow, by our tests."], "values": {"electron_mass_mₑ": 2.7, "electron_masses_by_direction_mₑ": {"in the ab plane": 2.0, "along c": 8.9}, "electron_density_of_states_mass_mₑ": 4.7, "effective_density_of_conduction_states_at_300_K_per_cm3": 2.5e+20, "conduction_bottom_at": "near k = (0, 0, 0.71)", "distance_to_the_next_conduction_band_eV": 0.34, "hole_mass_mₑ": 9.7, "hole_masses_by_direction_mₑ": {"in the ab plane": 8.5, "along c": 13}, "hole_density_of_states_mass_mₑ": 9.4, "effective_density_of_valence_states_at_300_K_per_cm3": 7.3e+20, "valence_top_at": "Γ", "distance_to_the_next_valence_band_eV": 0.1}, "structure": {"cell": {"a": 9.47, "c": 6.466}, "sites": [["Rb", "2a", 0, 0, 0], ["As", "8g", 0.0107, 0.3026, 0.4885], ["F", "2c", 0, 0.5, 0.25], ["F", "8g", 0.0746, 0.1617, 0.6468], ["F", "8g", 0.0885, 0.6473, 0.9202], ["F", "8g", 0.1072, 0.2358, 0.2804]], "relaxed_in": "r²SCAN", "starting_structure": "a guess, made by putting other elements into another crystal's structure, and relaxing or resizing it with learned potentials"}, "ground_state": {"method": "r²SCAN", "program": "dft", "energy_above_hull_meV_per_atom": 0, "magnetic_order": "none"}, "run_times": {"this_property": ["r²SCAN single point with band energies, 2 runs (18 atoms, 32 k-points): 14 s (bands at 2 k-points) and 24 s (bands at 31 k-points) on 4 vCPUs (Intel Xeon).", "r²SCAN single point with band energies, 4 runs (18 atoms, 32 k-points): from 10 s (bands at 40 k-points) to 43 s (bands at 320 k-points) on 16 vCPUs (AMD EPYC), summing to 1.9 min.", "BoltzTraP2, band interpolation and Boltzmann transport (18 atoms, 7 bands, 241 irreducible k-points): 5 s on 4 vCPUs (AMD EPYC).", "Together these used 33 vCPU-minutes."]}}